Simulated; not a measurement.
{"series": "Pairs of Ga on a site of Hf with a defect on a site of O in polar Hf0.5Zr0.5O2 with its cations ordered, at the charge +2", "what_changes": "the partner", "about": "These values are gathered from the members' own records, and the series may have further members that aren't given here. A pair of members is compared in the methods that have both. The methods disagree on it if two put it in opposite orders, each by more than any stated margin, and it's otherwise too close to tell if one is within that margin. Signs are counted likewise. A percentage is null where the mean size is within the margin. Agreement between methods doesn't show that they're right.", "quantities": [{"quantity": "the relaxation volume with the Fermi level tied to the conduction band's edge, in Å³", "methods_and_checks": ["Plane-wave PAW DFT, from supercells' stresses, with each method on its own lattice. Against measurements, and as a share of their mean size, HSE06 missed the volumes of 12 dopants in Si, Ge, GaAs and diamond by 20% on average, the pressure shifts of 16 levels in Si, Ge, GaAs and InP by 19%, and the traceless dipoles of 6 defects in Si and diamond by 26%, with every clear sign right. Most of those levels' shifts are largely the band's own. No other host was checked, and so no oxide or nitride."], "members": [{"member": "N on a site of O", "HSE06": 7.0, "DD-r²SCAN": 6.9, "r²SCAN": 7.3}, {"member": "a vacancy of O", "HSE06": 1.0, "DD-r²SCAN": 1.4, "r²SCAN": 1.3}], "agreement": {"margin": 0.7, "all methods": {"on_each_member's_sign": {"agree": 2, "disagree": 0}, "on_each_pair's_order": {"agree": 1, "disagree": 0}}, "DD-r²SCAN against HSE06": {"on_each_member's_sign": {"agree": 2, "disagree": 0}, "on_each_pair's_order": {"agree": 1, "disagree": 0}, "mean_difference": 0.15, "mean_absolute_difference_as_percent_of_the_mean_size": 6.2, "mean_absolute_difference_in_changes_between_members_as_percent_of_their_mean_size": 8.3}, "r²SCAN against HSE06": {"on_each_member's_sign": {"agree": 2, "disagree": 0}, "on_each_pair's_order": {"agree": 1, "disagree": 0}, "mean_difference": 0.3, "mean_absolute_difference_as_percent_of_the_mean_size": 7.5, "mean_absolute_difference_in_changes_between_members_as_percent_of_their_mean_size": 0.0}}}]}